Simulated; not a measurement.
{"reaction": "Ti(CH3)Cl3 + Si2H6 → TiHCl3 + CH3SiH2SiH3", "what": "Exchange of ligands in the gas: CH3 on Ti changes places with H on the Si of Si2H6.", "about": "One reaction of two uncharged molecules in the gas. The first is a precursor for atomic layer or chemical vapour deposition, a fragment of one or the product of its earlier exchanges, and the other a co-reactant, etchant, by-product or radical that it may meet. Such reactions run where doses overlap, and are only analogues of those on a surface. The reaction was listed by rule, so the same pair may react faster in another way, and its molecules may never have been made. Each is taken as a monomer, though some, such as BH3 and many of Al's, dimerise. Formulas show which atoms are joined, and no multiple bonds.", "method": {"program": "PySCF 2.15.1, in Gaussian basis sets with density fitting. Elements beyond Kr have scalar-relativistic core potentials, and lighter ones no relativity.", "search": "The learned potential OrbMol-v2 searched each molecule's shapes, conformers and spins. It sought the path from random guesses with the bonds half made, and by drawing the free molecules together, and followed each saddle down on both sides. Isomers of one complex are taken to interconvert freely.", "structures": "The lowest few forms of each molecule and the lowest path's saddles were relaxed in ωB97X-D3(BJ), in def2-TZVP with def2-SVP on C and H. So were that path's intermediates, and the reactants' complex and the deepest one where the potential binds them by over 34 kJ/mol, in one whole spin. That functional also gave the harmonic vibrations (by finite differences), the dipoles, the Mayer bond orders and the Hirshfeld charges, whose free atoms are spherical, spin-restricted Hartree–Fock ones.", "energies": "Single points on those structures in def2-TZVPD, with no counterpoise correction. ωB97M-V is the main method, and each molecule has the spin that is lowest in it. Open shells are unrestricted, and so is a singlet saddle, pair's complex or molecule with a partly filled d shell, where ωB97X-D3(BJ) finds that lower. Those states were tested for stability only in that functional, from which the others start. The d⁰ molecules of Cr, Ru and Os were tested too, unless a doubt says otherwise, but are taken as open shells only where all four functionals prefer that by 8 kJ/mol or more, since exact exchange favours it. Other singlet molecules are restricted and untested. r²SCAN has no exact exchange, and usually puts barriers too low. Spin–orbit coupling is left out, but for the levels of free O, OH and halogen atoms, which are from separate first-order PBE0 runs in our DFT code.", "CCSD(T)": "On restricted Hartree–Fock orbitals with a frozen core, in def2-TZVPP, plus MP2's change on going to def2-QZVPP. It isn't extrapolated to a complete basis. Transition metals' outer s and p shells, and the d shells of Ga to Br and In to I, are correlated in these valence bases with no counterpoise correction, which overbinds their saddles and complexes (by up to 26 kJ/mol, or 39%, in a few tests in MP2).", "thermal_terms": "Ideal gases at 1 bar, of rigid rotors with unscaled harmonic vibrations, each in one conformer. The entropy of modes under about 100 cm⁻¹ is damped by Grimme's formula. All the methods share these terms.", "rates": "Transition-state theory from the free reactants over each saddle, with Eckart's tunnelling. That is in series with their meeting, as hard spheres 5 Å across, and with the products' parting, by detailed balance with such a meeting (or for a single product, with its falling apart at kT/h). They're forward rates, in the limit of high pressure, with any complex in a steady state. An error of 10 kJ/mol changes one eightfold at 300 °C. The shared entropies' error can be tenfold too, and isn't in the spread."}, "known_errors": ["Against measurements on small molecules, ωB97M-V missed three of our five marks. Its reaction enthalpies are off by 7 kJ/mol on average (8%) in 27 cases with no transition metal, which passed, and by 20 (24%) in 14 with one, which missed. Its 16 rates of abstraction are off threefold on average, which passed. Its 12 other rates are off twentyfold, and their changes between like cases by 106%, which missed. The worst are its only two of transition metals: Ti(NMe2)4 with NH3 is ten million times too slow, for no known reason, and Fe(CO)4 with H2, which changes spin, 20,000 times too fast. Its 20 activation energies are off by 7 kJ/mol (42%), which missed. In that order CCSD(T), which lacks that Ti case, is off by 6%, 16%, elevenfold, eightfold and 21%. Four more cases have no calculated rate. Nearly all the rates are of silanes and germanes, and none is of Mo, W, Ru, Rh or Ir, nor of an exchange between centres, a silylation, an addition to an oxo or a transfer of O.", "In 47 random cases with a rate, most of them small, a separate search from other random starts gave one over ten times higher in 1 (2%), by 300,000 times, and over ten times lower in 2.", "DFT refines only the potential's lowest saddle for a stage, unless that fails. "], "molecules": {"Ti(CH3)Cl3": {"spin": "singlet", "reacting_bonds": ["Ti–C 2.01 Å, order 1.20"], "dipole_D": 1.74, "symmetry_number": 3}, "Si2H6": {"spin": "singlet", "reacting_bonds": ["Si–H 1.49 Å, order 0.95"], "charges_e": ["Si +0.20"], "dipole_D": 0.0, "symmetry_number": 6}, "TiHCl3": {"spin": "singlet", "reacting_bonds": ["Ti–H 1.65 Å, order 0.97"], "dipole_D": 0.0, "symmetry_number": 3}, "CH3SiH2SiH3": {"spin": "singlet", "reacting_bonds": ["Si–C 1.88 Å, order 1.11"], "charges_e": ["Si +0.23"], "dipole_D": 0.92, "symmetry_number": 1}}, "reaction_enthalpy_at_298_K_kJ_mol": {"ωB97M-V": 18.5, "PW6B95-D3(BJ)": 23.1, "PBE0-D3(BJ)": 22.7, "r²SCAN-D4": 27.3, "CCSD(T)": 23.4, "range": "8.8 kJ/mol, 38% of their mean size", "signs": "agree"}, "of_which_zero_point_kJ_mol": 2.3, "reaction_entropy_at_298_K_J_mol_K": 14.8, "ωB97M-V_reaction_free_energy_at_1_bar_kJ_mol": {"100 °C": 13.1, "200 °C": 11.9, "300 °C": 10.8, "400 °C": 9.8}, "paths": [{"whole_spin": "singlet", "tries": 128, "path": "The lowest found. A lower one may exist.", "stages": [{"saddle_between": "the reactants' complex and the products' complex, by descents on the potential, whose saddle is like this one", "imaginary_mode_cm-1": "286i", "enthalpy_over_the_free_reactants_at_298_K_kJ_mol": {"ωB97M-V": 121.4, "PW6B95-D3(BJ)": 99.4, "PBE0-D3(BJ)": 98.4, "r²SCAN-D4": 104.7, "CCSD(T)": 111.7, "range": "23.0 kJ/mol, 21% of their mean size", "signs": "agree"}, "of_which_zero_point_kJ_mol": 12.5, "entropy_at_298_K_J_mol_K": -177.4, "parting": ["Ti–C 2.24 Å, order 0.69", "Si–H 1.60 Å, order 0.48"], "forming": ["Ti–H 1.81 Å, order 0.41", "Si–C 2.25 Å, order 0.48"], "other_bonds_between_the_two": ["Ti–Si 2.53 Å, order 0.53", "Ti–H 2.14 Å, order 0.19"], "charge_on_the_first_reactants_atoms_e": -0.13, "structure_Å": "Ti 0.00 0.00 0.00; C -0.27 0.84 -2.06; H -1.25 1.26 -2.31; H 0.28 0.60 -2.98; H 0.32 1.64 -1.58; Cl -1.51 1.42 0.75; Cl -0.11 -1.68 1.44; Cl 2.06 0.68 0.23; Si -0.57 -3.63 -2.26; H 0.45 -3.84 -3.32; H -1.85 -4.26 -2.71; H -0.10 -4.26 -1.00; Si -0.88 -1.33 -1.97; H -1.70 -1.07 -0.73; H -1.62 -0.89 -3.19; H 0.48 -1.34 -1.12"}]}], "rates": {"°C": [100, 200, 300, 400], "log10_rate_constant_cm3_per_molecule_and_s": {"ωB97M-V": [-32.7, -29.1, -26.7, -25.0], "PW6B95-D3(BJ)": [-29.7, -26.6, -24.7, -23.2], "PBE0-D3(BJ)": [-29.5, -26.5, -24.6, -23.2], "r²SCAN-D4": [-30.4, -27.2, -25.1, -23.7], "CCSD(T)": [-31.4, -28.0, -25.8, -24.2], "range": [3.2, 2.6, 2.1, 1.8]}, "ωB97M-V_log10_chance_per_collision": [-23.3, -19.6, -17.3, -15.6], "ωB97M-V_limited_at_300_°C_by": "a saddle", "ωB97M-V_tunnelling_factor_at_the_highest_saddle": [1.1, 1.0, 1.0, 1.0]}, "run_times": ["search over shapes, conformers and spins, with the learned potential OrbMol-v2, 4 runs (5 to 11 atoms): 12 to 32 s each on 4 vCPUs (AMD EPYC, Intel Xeon).", "ωB97X-D3(BJ) relaxations and vibrations, and single points in four functionals, in PySCF, 2 runs (5 to 8 atoms): 83 to 237 s each on 8 vCPUs (AMD EPYC).", "ωB97X-D3(BJ) relaxations and vibrations, and single points in four functionals, in PySCF, 2 runs (8 to 11 atoms): 60 to 149 s each on 4 vCPUs (AMD EPYC).", "search for a reaction's path, with the learned potential OrbMol-v2, 2 runs (16 atoms): 217 to 421 s each on 16 vCPUs (AMD EPYC, Intel Xeon).", "ωB97X-D3(BJ) saddle search and vibrations, and single points in four functionals, in PySCF (16 atoms): 1,652 s on 8 vCPUs (AMD EPYC).", "CCSD(T) in a triple-zeta basis, and MP2 in that and a quadruple-zeta one, in PySCF (16 atoms): 3,910 s on 32 vCPUs (AMD EPYC).", "CCSD(T) in a triple-zeta basis, and MP2 in that and a quadruple-zeta one, in PySCF, 3 runs (5 to 11 atoms): 127 to 796 s each on 8 vCPUs (AMD EPYC, Intel Xeon).", "CCSD(T) in a triple-zeta basis, and MP2 in that and a quadruple-zeta one, in PySCF (8 atoms): 59 s on 4 vCPUs (AMD EPYC)."]}